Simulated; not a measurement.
{"material": "R-3c Ni₃C(01-12) on P2/c MgWO₄(010)", "family": "metals on semiconductors and insulators", "design": {"substrate": "MgWO4", "film": "Ni3C", "fit": 1}, "method": "One abrupt interface between two stoichiometric slabs in vacuum, at 0 K, with the film strained to the substrate. Indices are on the axes of each space group's standard setting. Each crystal was relaxed beforehand in r²SCAN+rVV10 in VASP. The learned potential PET-MAD ranked its faces and endings, and with D3 chose the arrangement, and but for magnetic metals and some other magnets set the film's thinning and inner displacements and each slab's far face, which DFT holds as they are. r²SCAN+rVV10 in our DFT code (PAW, 480 eV, dipole correction) relaxed up to 6 Å on each side of the interface, and the same atoms of each slab alone, for up to three pairs of endings. The values are those of the pair with the highest work of separation less the cost of its two cuts, which is the potential's less what the bare slabs gain in DFT. Band edges are those of the unstrained bulk crystals in HSE06, plus any spin–orbit shift from r²SCAN in VASP, lined up by the atoms' potentials in each slab's middle, and followed to the interface along any field there.", "check_against_measurements": {"summary": "The barriers were compared with published measurements on 249 pairs, whatever face was measured and with a pair's two barriers related by its measured gap, and were 0.45 eV off for electrons and 0.53 for holes (root mean square), with the largest misses on wide gaps. Their differences between two substrates under one metal beat predicting none, though for electrons only narrowly without the gaps of over 5 eV, but those between two metals on one substrate didn't: they were 0.44 eV off against 0.38, though 70% of those measured at 0.2 eV or more had the right sign. The works were compared with those of 62 pairs, mostly from liquid drops on ceramics or glass and then raised by 28% (the median by which the solid metals' calculated surface energies exceed their liquids' measured surface tensions), and were 0.76 J/m² too high on average, most of all on nitrides, SiC and diamond, and their differences were worse than predicting none (1.04 against 0.54 J/m²). The dipole is unchecked. Where two metals' barriers were calculated to differ by 0.65 eV or more, the measured difference was typically a third of that, so a ranking of metals is the calculation's, and may not hold in real contacts. The 25 electron barriers that were calculated at 0.6 eV or less, with 1.5 eV or more for holes, were 0.5 eV too low on average. About a fifth of the library was added after this comparison: most of its magnets, ordered alloys and semimetals, every crystal of over 24 atoms, and those with Pr, Nd or a noble gas. Eleven electron barriers with those metals, seven of them Cr's, were then 0.77 eV off, or 0.43 without Cr on BN, which was 2.2 eV too low. Three more were stopped unfinished.", "properties": {"electron barrier": {"bar": "missed, with an error in a change of substrate of 0.63 eV, against a bar of 0.40 and 1.31 for predicting no change", "least_change_taken_as_resolved": "0.65 eV"}, "hole barrier": {"bar": "missed, with an error in a change of substrate of 0.80 eV, against a bar of 0.40 and 1.71 for predicting no change", "least_change_taken_as_resolved": "0.8 eV"}}, "failed": {"a barrier's change between two metals on one substrate": "an error of 0.44 eV, against a bar of 0.40 and 0.38 for predicting no change", "work of separation": "an error in a change of 1.04 J/m², against a bar of 0.45 and 0.54 for predicting no change"}}, "known_limit": "Against measurements of liquid metals on crystals with a gap, this method's works of separation did worse than predicting no change. They are those of ideal, clean faces, and can be many times the measured ones, above all on diamond, SiC and nitrides.", "warnings": ["Nothing tests how far the two crystals would react in time, or whether this interface could be grown. Other faces, endings or oxygen contents can give very different values."], "substrate": {"formula": "MgWO4", "space_group": "P2/c", "lattice_lengths_A": [4.658, 5.651, 4.908], "face": "(010)", "cells_in_the_ending": 1, "outer_planes_before_relaxing": "MgO₂, W at 1.1 Å, O₂ at 1.5 Å, O₂ at 2.7 Å", "on_the_relaxed_bare_face": "each element's outermost atom lies at a depth of 0.0 Å for O, 0.5 Å for Mg and 1.1 Å for W", "hse06_gap_eV": 4.81, "r2scan_rvv10_gap_without_spin_orbit_coupling_eV": 3.78, "spin_orbit_coupling_included": true, "bare_ionisation_energy_eV": 7.97, "bare_electron_affinity_eV": 3.16}, "film": {"formula": "Ni3C", "space_group": "R-3c", "lattice_lengths_A": [4.548, 4.548, 12.779], "face": "(01-12)", "cells_in_the_ending": 1, "outer_planes_before_relaxing": "Ni₂, Ni₂ at 1.1 Å, C₂ at 1.7 Å, Ni₂ at 2.3 Å", "on_the_relaxed_bare_face": "each element's outermost atom lies at a depth of 0.0 Å for Ni and 1.5 Å for C", "note": "The lattice lengths are the unstrained crystal's, and the bare levels the strained film's.", "bare_work_function_eV": 4.62}, "fit": "1 cell of Ni₃C(01-12) on 1 of MgWO₄(010), with [2-1-10] along [100], in 22.9 Å² and 80 atoms; the film is strained by +2.5% and −2.0% in the plane and −0.1% along its normal", "values": {"electron_barrier_eV": 0.62, "hole_barrier_eV": 4.2, "work_of_separation_J_per_m2": 1.39, "shortest_distance_across_A": 1.9, "interface_dipole_eV": 0.84}, "standard_errors": {}, "definitions": {"electron_barrier_eV": "The substrate's conduction edge less the Fermi level.", "hole_barrier_eV": "The Fermi level less the substrate's valence edge.", "work_of_separation_J_per_m2": "The energy to part the interface into two relaxed slabs, with the film still strained.", "shortest_distance_across_A": "The shortest distance between an atom of the substrate and one of the film.", "interface_dipole_eV": "How far joining raises the film's levels against the substrate's, from where a common vacuum level puts them."}, "search": ["the learned potential PET-MAD, with D3's dispersion, relaxed 32 placings of 2 pairs of endings, and has a work of separation of 1.49 J/m² for this one", "MgWO₄ ends, before relaxing and in one cell of its face, in MgO₂, W at 1.1 Å, O₂ at 1.5 Å, O₂ at 2.7 Å", "Ni₃C ends, before relaxing and in one cell of its face, in Ni₂, Ni₂ at 1.1 Å, C₂ at 1.7 Å, Ni₂ at 2.3 Å"], "other_endings": ["in the same DFT with Ni₃C ending in Ni₂, C₂ at 0.6 Å, Ni₂ at 1.2 Å, Ni₂ at 2.3 Å, which ranks 0.37 J/m² behind: electron barrier 0.77 eV, hole barrier 4.04 eV, dipole +1.00 eV and work of separation 1.02 J/m², with a bare work function of 4.92 eV for Ni₃C and Ni–O nearest across (its joined cell's furthest atom, of Ni, moved 0.20 Å)"], "bonding": "shortest distance across 1.90 Å (Ni–O, the film's atom first); contacts within 1.17 times their covalent radii and 0.7 Å of both atoms' shortest: Ni–O 8.7 per nm² at 1.90–1.91 Å", "structure": {"cell_A": [[4.658, 0.0, 0.0], [0.038, 4.908, 0.0], [0.0, 0.0, 50.4]], "symbols": "O O Mg W O O O O W Mg O O O O Mg W O O O O W Mg O O O O Mg W O O O O W Mg O O O O Mg W O O O O W Mg O O Ni Ni C C Ni Ni Ni Ni Ni Ni C C Ni Ni Ni Ni Ni Ni C C Ni Ni Ni Ni Ni Ni C C Ni Ni Ni Ni", "substrate_atoms": 48, "positions_from_the_learned_potential_A": [[1.24, 4.58, 7.69], [3.47, 2.8, 7.7], [4.66, 1.23, 8.24], [2.35, 3.69, 8.75], [1.31, 2.19, 9.28], [3.35, 0.27, 9.27], [3.37, 2.74, 10.46], [1.34, 4.63, 10.45], [2.34, 1.23, 10.93], [4.69, 3.68, 11.72], [3.53, 0.48, 12.03], [1.15, 1.98, 12.03], [1.16, 4.43, 13.39], [3.55, 2.94, 13.39], [0.01, 1.23, 13.66], [2.36, 3.68, 14.5], [1.33, 2.14, 14.92], [3.35, 0.32, 14.92], [3.36, 2.77, 16.13], [1.35, 4.59, 16.13], [2.34, 1.23, 16.56], [4.69, 3.68, 17.39], [3.53, 0.48, 17.67], [1.14, 1.97, 17.67], [1.16, 4.43, 19.04], [3.55, 2.94, 19.04], [0.01, 1.23, 19.32], [2.36, 3.68, 20.15], [1.33, 2.14, 20.57], [3.35, 0.32, 20.57], [3.36, 2.77, 21.79], [1.35, 4.59, 21.79], [2.34, 1.23, 22.21], [4.69, 3.68, 23.04], [3.53, 0.48, 23.32], [1.14, 1.97, 23.32], [1.17, 4.42, 24.7], [3.55, 2.94, 24.71], [0.01, 1.23, 24.93], [2.35, 3.68, 25.8], [1.34, 2.14, 26.25], [3.35, 0.31, 26.24], [3.41, 2.74, 27.44], [1.34, 4.61, 27.44], [2.37, 1.22, 27.85], [0.04, 3.67, 28.65], [3.48, 0.32, 28.99], [1.22, 2.11, 28.97], [0.45, 2.32, 42.71], [4.29, 4.77, 42.7], [3.5, 3.14, 42.4], [1.21, 0.69, 42.4], [1.99, 4.02, 41.84], [2.73, 1.57, 41.85], [0.42, 0.91, 40.65], [4.29, 3.36, 40.65], [2.75, 0.3, 39.6], [1.96, 2.75, 39.59], [1.19, 1.16, 39.0], [3.52, 3.61, 39.0], [4.28, 2.01, 38.42], [0.44, 4.47, 38.42], [2.73, 3.84, 37.34], [1.98, 1.39, 37.34], [0.43, 3.19, 36.25], [4.27, 0.74, 36.24], [3.53, 4.05, 35.67], [1.18, 1.6, 35.67], [1.93, 0.0, 35.09], [2.75, 2.46, 35.1], [0.37, 1.83, 34.01], [4.34, 4.28, 34.01], [2.73, 1.18, 32.94], [2.0, 3.62, 32.92], [1.16, 2.04, 32.32], [3.56, 4.51, 32.32], [4.21, 2.86, 31.77], [0.49, 0.39, 31.81], [2.83, 4.84, 30.71], [1.88, 2.42, 30.71]], "relaxed_positions_A": [[1.24, 4.58, 7.69], [3.47, 2.8, 7.7], [4.66, 1.23, 8.24], [2.35, 3.69, 8.75], [1.31, 2.19, 9.28], [3.35, 0.27, 9.27], [3.37, 2.74, 10.46], [1.34, 4.63, 10.45], [2.34, 1.23, 10.93], [4.69, 3.68, 11.72], [3.53, 0.48, 12.03], [1.15, 1.98, 12.03], [1.16, 4.43, 13.39], [3.55, 2.94, 13.39], [0.01, 1.23, 13.66], [2.36, 3.68, 14.5], [1.33, 2.14, 14.92], [3.35, 0.32, 14.92], [3.36, 2.77, 16.13], [1.35, 4.59, 16.13], [2.34, 1.23, 16.56], [4.69, 3.68, 17.39], [3.53, 0.48, 17.67], [1.14, 1.97, 17.67], [1.16, 4.43, 19.04], [3.55, 2.94, 19.04], [0.01, 1.23, 19.32], [2.36, 3.68, 20.15], [1.33, 2.14, 20.57], [3.35, 0.32, 20.57], [3.36, 2.77, 21.79], [1.35, 4.59, 21.79], [2.34, 1.23, 22.21], [4.69, 3.68, 23.04], [3.53, 0.48, 23.32], [1.14, 1.97, 23.32], [1.17, 4.42, 24.7], [3.55, 2.94, 24.7], [0.01, 1.23, 24.98], [2.36, 3.68, 25.81], [1.33, 2.14, 26.24], [3.35, 0.3, 26.24], [3.4, 2.75, 27.44], [1.33, 4.61, 27.45], [2.34, 1.22, 27.87], [0.02, 3.67, 28.66], [3.49, 0.36, 28.98], [1.2, 2.11, 28.98], [0.44, 2.32, 42.74], [4.29, 4.77, 42.73], [3.5, 3.15, 42.43], [1.21, 0.69, 42.43], [1.98, 4.03, 41.87], [2.73, 1.58, 41.88], [0.41, 0.92, 40.68], [4.29, 3.37, 40.68], [2.74, 0.31, 39.62], [1.95, 2.76, 39.62], [1.19, 1.16, 39.03], [3.52, 3.62, 39.03], [4.28, 2.02, 38.44], [0.43, 4.48, 38.45], [2.72, 3.85, 37.37], [1.98, 1.39, 37.37], [0.42, 3.2, 36.28], [4.27, 0.74, 36.27], [3.53, 4.06, 35.7], [1.18, 1.61, 35.69], [1.93, 0.01, 35.12], [2.75, 2.47, 35.12], [0.38, 1.83, 34.03], [4.33, 4.29, 34.04], [2.73, 1.21, 32.94], [2.0, 3.65, 32.94], [1.15, 2.08, 32.35], [3.56, 4.53, 32.34], [4.21, 2.89, 31.82], [0.5, 0.41, 31.86], [2.86, 4.82, 30.72], [1.88, 2.42, 30.73]], "largest_force_eV_per_A": 0.023}, "run_times": ["structure search with the learned potential PET-MAD and D3 (80 atoms): 175 s on 16 vCPUs (AMD EPYC).", "r²SCAN+rVV10 potentials and edges of a bulk crystal in our DFT code (12 atoms): 5 s on 16 vCPUs (AMD EPYC).", "HSE06 band edges of a bulk crystal in our DFT code (12 atoms): 13 s on 16 vCPUs (AMD EPYC).", "r²SCAN+rVV10 relaxation of a slab in our DFT code, 5 runs (32 to 80 atoms): 44 to 1,022 s each on 16 vCPUs (Intel Xeon).", "r²SCAN+rVV10 single point of a slab in our DFT code, 5 runs (32 to 80 atoms): 60 to 342 s each on 16 vCPUs (Intel Xeon)."]}